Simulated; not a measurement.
{"series": "Paramagnetic pairs with B on a site of Al in wurtzite AlN, at the charge 0", "what_changes": "its partner (a small v is a vacancy)", "about": "These values are gathered from the members' own records, and the series may have further members that aren't given here. A pair of members is compared in the methods that have both. The methods disagree on it if two put it in opposite orders, each by more than any stated margin, and it's otherwise too close to tell if one is within that margin. Signs are counted likewise. A percentage is null where the mean size is within the margin. Agreement between methods doesn't show that they're right.", "quantities": [{"quantity": "the principal hyperfine coupling of ²⁷Al, for the shell and along the axis where it's largest in HSE06, in MHz", "methods_and_checks": ["These are calculated by DFT in VASP, in HSE06, a dielectric-dependent PBE0, r²SCAN and PBEsol, all at HSE06's static structure, with no spin–orbit coupling. Even in the hybrids, a small isotropic part can be off by tens of per cent or more for that reason, as each record's tests on radicals show. Each cell has one k-point. For the same spin density a coupling goes as 1/S. Against measured couplings, HSE06's median error in size was 7% for nuclei other than transition-metal guests' own, which passed our check, and 39% for those, which missed it: d³ and d⁵ ions were too small, and the d⁷ and d⁸ ions of Co, Ni and Cu too large."], "members": [{"member": "Be_Al, S = 1/2", "HSE06": -27.4, "DD-PBE0": -27.2, "r²SCAN": -27.9, "PBEsol": -22.9}, {"member": "C_N, S = 1/2", "HSE06": 99.9, "DD-PBE0": 99.9, "r²SCAN": 97.8, "PBEsol": 86.7}, {"member": "Ca_Al, S = 1/2", "HSE06": -27.7, "DD-PBE0": -27.6, "r²SCAN": -28.1, "PBEsol": -22.6}, {"member": "Ge_Al, S = 1/2", "note": "never the lowest charge. In PBEsol this coupling differs between the one k-point and a mesh by 28% of the larger.", "HSE06": 43.6, "DD-PBE0": 44.0, "r²SCAN": 44.2, "PBEsol": 48.4}, {"member": "H_i, S = 1/2", "note": "never the lowest charge", "HSE06": 75.9, "DD-PBE0": 76.1, "r²SCAN": 79.3, "PBEsol": 83.7}, {"member": "Hf_Al, S = 1/2", "note": "In PBEsol this coupling differs between the one k-point and a mesh by 13% of the larger.", "HSE06": 53.3, "DD-PBE0": 53.7, "r²SCAN": 54.6, "PBEsol": 58.5}, {"member": "Li_Al, S = 1", "HSE06": -14.8, "DD-PBE0": -14.7, "r²SCAN": -13.5, "PBEsol": -10.0}, {"member": "Mg_Al, S = 1/2", "HSE06": -28.6, "DD-PBE0": -28.5, "r²SCAN": -29.2, "PBEsol": -24.1}, {"member": "N_i, S = 1/2", "HSE06": 26.5, "DD-PBE0": 27.0, "r²SCAN": 29.5, "PBEsol": 36.5}, {"member": "O_N, S = 1/2", "HSE06": 81.3, "DD-PBE0": 81.5, "r²SCAN": 85.3, "PBEsol": 91.3}, {"member": "S_N, S = 1/2", "note": "never the lowest charge. In PBEsol this coupling differs between the one k-point and a mesh by 13% of the larger.", "HSE06": 100.0, "DD-PBE0": 101.0, "r²SCAN": 104.0, "PBEsol": 114.0}, {"member": "Si_Al, S = 1/2", "note": "In PBEsol this coupling differs between the one k-point and a mesh by 12% of the larger.", "HSE06": 94.5, "DD-PBE0": 94.8, "r²SCAN": 98.6, "PBEsol": 108.0}, {"member": "Zr_Al, S = 1/2", "note": "a small coupling of Zr is rough; the PAW file's error in its metal's a is large. In PBEsol this coupling differs between the one k-point and a mesh by 12% of the larger.", "HSE06": 38.9, "DD-PBE0": 39.4, "r²SCAN": 40.8, "PBEsol": 49.1}, {"member": "v_Al, S = 3/2", "note": "another state is close", "HSE06": -9.24, "DD-PBE0": -9.17, "r²SCAN": -9.43, "PBEsol": -8.01}, {"member": "v_N, S = 1/2", "note": "In PBEsol this coupling differs between the one k-point and a mesh by 25% of the larger.", "HSE06": 44.1, "DD-PBE0": 44.7, "r²SCAN": 48.3, "PBEsol": 56.6}], "agreement": {"margin": 1.0, "all methods": {"on_each_member's_sign": {"agree": 15, "disagree": 0}, "on_each_pair's_order": {"agree": 98, "disagree": 2, "too_close_to_tell": 5}}, "DD-PBE0 against HSE06": {"on_each_member's_sign": {"agree": 15, "disagree": 0}, "on_each_pair's_order": {"agree": 101, "disagree": 0, "too_close_to_tell": 4}, "mean_difference": 0.311, "mean_absolute_difference_as_percent_of_the_mean_size": 0.6, "mean_absolute_difference_in_changes_between_members_as_percent_of_their_mean_size": 0.5}, "r²SCAN against HSE06": {"on_each_member's_sign": {"agree": 15, "disagree": 0}, "on_each_pair's_order": {"agree": 100, "disagree": 0, "too_close_to_tell": 5}, "mean_difference": 1.6, "mean_absolute_difference_as_percent_of_the_mean_size": 4.1, "mean_absolute_difference_in_changes_between_members_as_percent_of_their_mean_size": 4.3}, "PBEsol against HSE06": {"on_each_member's_sign": {"agree": 15, "disagree": 0}, "on_each_pair's_order": {"agree": 98, "disagree": 2, "too_close_to_tell": 5}, "mean_difference": 6.33, "mean_absolute_difference_as_percent_of_the_mean_size": 15.8, "mean_absolute_difference_in_changes_between_members_as_percent_of_their_mean_size": 12.0}}}, {"quantity": "the principal hyperfine coupling of ¹⁴N, for the shell and along the axis where it's largest in HSE06, in MHz", "methods_and_checks": ["These are calculated by DFT in VASP, in HSE06, a dielectric-dependent PBE0, r²SCAN and PBEsol, all at HSE06's static structure, with no spin–orbit coupling. Even in the hybrids, a small isotropic part can be off by tens of per cent or more for that reason, as each record's tests on radicals show. Each cell has one k-point. For the same spin density a coupling goes as 1/S. Against measured couplings, HSE06's median error in size was 7% for nuclei other than transition-metal guests' own, which passed our check, and 39% for those, which missed it: d³ and d⁵ ions were too small, and the d⁷ and d⁸ ions of Co, Ni and Cu too large."], "members": [{"member": "Be_Al, S = 1/2", "HSE06": 102.0, "DD-PBE0": 101.0, "r²SCAN": 124.0, "PBEsol": 83.2}, {"member": "C_N, S = 1/2", "HSE06": 12.4, "DD-PBE0": 12.4, "r²SCAN": 14.1, "PBEsol": 11.4}, {"member": "Ca_Al, S = 1/2", "HSE06": 99.3, "DD-PBE0": 98.8, "r²SCAN": 120.0, "PBEsol": 80.0}, {"member": "Ge_Al, S = 1/2", "note": "never the lowest charge", "HSE06": 118.0, "DD-PBE0": 118.0, "r²SCAN": 122.0, "PBEsol": 105.0}, {"member": "H_i, S = 1/2", "note": "never the lowest charge. In PBEsol this coupling differs between the one k-point and a mesh by 11% of the larger.", "HSE06": 13.6, "DD-PBE0": 13.5, "r²SCAN": 16.8, "PBEsol": 12.4}, {"member": "Hf_Al, S = 1/2", "note": "In PBEsol this coupling differs between the one k-point and a mesh by 16% of the larger.", "HSE06": 24.4, "DD-PBE0": 24.7, "r²SCAN": 25.9, "PBEsol": 27.8}, {"member": "Li_Al, S = 1", "HSE06": 49.3, "DD-PBE0": 48.9, "r²SCAN": 59.4, "PBEsol": 38.4}, {"member": "Mg_Al, S = 1/2", "HSE06": 99.4, "DD-PBE0": 98.8, "r²SCAN": 121.0, "PBEsol": 82.1}, {"member": "N_i, S = 1/2", "HSE06": 86.6, "DD-PBE0": 85.7, "r²SCAN": 104.0, "PBEsol": 69.3}, {"member": "O_N, S = 1/2", "note": "In PBEsol this coupling differs between the one k-point and a mesh by 16% of the larger.", "HSE06": 17.2, "DD-PBE0": 17.1, "r²SCAN": 20.7, "PBEsol": 16.8}, {"member": "S_N, S = 1/2", "note": "never the lowest charge. In PBEsol this coupling differs between the one k-point and a mesh by 13% of the larger.", "HSE06": 18.9, "DD-PBE0": 18.7, "r²SCAN": 21.9, "PBEsol": 18.5}, {"member": "Si_Al, S = 1/2", "note": "In PBEsol this coupling differs between the one k-point and a mesh by 17% of the larger.", "HSE06": 18.1, "DD-PBE0": 18.0, "r²SCAN": 21.4, "PBEsol": 18.1}, {"member": "Zr_Al, S = 1/2", "note": "a small coupling of Zr is rough; the PAW file's error in its metal's a is large. In PBEsol this coupling differs between the one k-point and a mesh by 18% of the larger.", "HSE06": 7.65, "DD-PBE0": 7.75, "r²SCAN": 10.0, "PBEsol": 10.3}, {"member": "v_Al, S = 3/2", "note": "another state is close", "HSE06": 34.5, "DD-PBE0": 34.3, "r²SCAN": 41.7, "PBEsol": 28.3}, {"member": "v_N, S = 1/2", "HSE06": 17.7, "DD-PBE0": 17.7, "r²SCAN": 20.6, "PBEsol": 16.4}], "agreement": {"margin": 1.0, "all methods": {"on_each_member's_sign": {"agree": 15, "disagree": 0}, "on_each_pair's_order": {"agree": 95, "disagree": 1, "too_close_to_tell": 9}}, "DD-PBE0 against HSE06": {"on_each_member's_sign": {"agree": 15, "disagree": 0}, "on_each_pair's_order": {"agree": 99, "disagree": 0, "too_close_to_tell": 6}, "mean_difference": -0.247, "mean_absolute_difference_as_percent_of_the_mean_size": 0.6, "mean_absolute_difference_in_changes_between_members_as_percent_of_their_mean_size": 0.9}, "r²SCAN against HSE06": {"on_each_member's_sign": {"agree": 15, "disagree": 0}, "on_each_pair's_order": {"agree": 98, "disagree": 1, "too_close_to_tell": 6}, "mean_difference": 8.3, "mean_absolute_difference_as_percent_of_the_mean_size": 17.3, "mean_absolute_difference_in_changes_between_members_as_percent_of_their_mean_size": 18.8}, "PBEsol against HSE06": {"on_each_member's_sign": {"agree": 15, "disagree": 0}, "on_each_pair's_order": {"agree": 98, "disagree": 0, "too_close_to_tell": 7}, "mean_difference": -6.74, "mean_absolute_difference_as_percent_of_the_mean_size": 15.7, "mean_absolute_difference_in_changes_between_members_as_percent_of_their_mean_size": 21.4}}}]}